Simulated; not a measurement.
{"material": "P6₃mc AlN(11-20) on Cm AlGa₃N₄(010) [wurtzite (11-20)]", "family": "junctions of semiconductors and insulators", "design": {"substrate": "AlGa3N4", "film": "AlN", "fit": 1}, "method": "One abrupt interface between two stoichiometric slabs in vacuum, at 0 K, with the film strained to the substrate. Indices are on the axes of each space group's standard setting. Each crystal was relaxed beforehand in r²SCAN+rVV10 in VASP. The learned potential PET-MAD ranked its faces and endings, and with D3 chose the arrangement, and but for magnetic metals and some other magnets set the film's thinning and inner displacements and each slab's far face, which DFT holds as they are. r²SCAN+rVV10 in our DFT code (PAW, 480 eV, dipole correction) relaxed up to 6 Å on each side of the interface, and the same atoms of each slab alone, for up to three pairs of endings. The values are those of the pair with the highest work of separation less the cost of its two cuts, which is the potential's less what the bare slabs gain in DFT. Band edges are those of the unstrained bulk crystals in HSE06, plus any spin–orbit shift from r²SCAN in VASP, lined up by the atoms' potentials in each slab's middle, and followed to the interface along any field there.", "check_against_measurements": {"summary": "The valence offsets were compared with published measurements on 103 pairs, whatever face was measured, and the conduction offsets on 40, many of them derived from measured gaps. They were 0.91 and 0.93 eV off (root mean square). Half of the valence offsets were within 0.38 eV, but 19 missed by over 1 eV, and the worst by 3.9 eV. Sorted afterwards, those with a face that is said to be made neutral by a partly filled plane, or with a warning of a field, did no better than predicting no change, and those with a gap of over 6 eV were about 1.2 eV off. The work and the dipole are unchecked. About a fifth of the library was added after this comparison: most of its magnets, ordered alloys and semimetals, every crystal of over 24 atoms, and those with Pr, Nd or a noble gas.", "properties": {"valence offset": {"bar": "missed, with a mean error in a change of 0.92 eV, against a bar of 0.35 and 1.76 for predicting no change", "least_change_taken_as_resolved": "0.95 eV"}, "conduction offset": {"bar": "missed, with a mean error in a change of 0.70 eV, against a bar of 0.35 and 1.42 for predicting no change", "least_change_taken_as_resolved": "0.95 eV"}}}, "known_limit": "Our DFT code often warns that a k-mesh, which is shifted off Γ, lacks the crystal's symmetry. For 107 bulk crystals with that warning, the HSE06 gaps were within 0.1 eV of VASP's. Its effect on the slabs is untested.", "warnings": ["AlGa₃N₄ is a small ordered cell, which stands for a crystal whose mixed atoms are usually disordered. Its gap and band edges may differ from a random one's by a few tenths of an eV.", "Nothing tests how far the two crystals would react in time, or whether this interface could be grown. Other faces, endings or oxygen contents can give very different values."], "substrate": {"formula": "AlGa3N4", "space_group": "Cm", "lattice_lengths_A": [11.642, 3.161, 5.475], "face": "(010)", "cells_in_the_ending": 1, "outer_planes_before_relaxing": "AlGa₃N₄, AlGa₃N₄ at 1.6 Å", "on_the_relaxed_bare_face": "each element's outermost atom lies at a depth of 0.0 Å for N, 0.2 Å for Ga and 0.3 Å for Al", "hse06_gap_eV": 3.73, "r2scan_rvv10_gap_without_spin_orbit_coupling_eV": 2.87, "spin_orbit_coupling_included": true, "bare_ionisation_energy_eV": 6.68, "bare_electron_affinity_eV": 2.95}, "film": {"formula": "AlN", "space_group": "P6_3mc", "lattice_lengths_A": [3.102, 3.102, 4.972], "face": "(11-20)", "cells_in_the_ending": 1, "outer_planes_before_relaxing": "Al₂N₂, Al₂N₂ at 1.6 Å", "on_the_relaxed_bare_face": "each element's outermost atom lies at a depth of 0.0 Å for N and 0.2 Å for Al", "note": "The lattice lengths are the unstrained crystal's, and the bare levels the strained film's.", "hse06_gap_eV": 5.64, "r2scan_rvv10_gap_without_spin_orbit_coupling_eV": 4.88, "spin_orbit_coupling_included": false, "bare_ionisation_energy_eV": 7.0, "bare_electron_affinity_eV": 1.35}, "fit": "2 cells of AlN(11-20) on 1 of AlGa₃N₄(010), with [1-100] along [001], in 56.3 Å² and 192 atoms; the film is strained by +3.3% and +1.9% in the plane and −1.1% along its normal", "values": {"valence_offset_eV": -0.64, "conduction_offset_eV": 1.27, "work_of_separation_J_per_m2": 4.84, "shortest_distance_across_A": 1.88, "interface_dipole_eV": -0.32, "alignment": "straddling (type I), with the lower conduction edge in AlGa₃N₄ and the higher valence edge in AlGa₃N₄"}, "standard_errors": {}, "definitions": {"valence_offset_eV": "The film's valence edge less the substrate's.", "conduction_offset_eV": "The film's conduction edge less the substrate's.", "work_of_separation_J_per_m2": "The energy to part the interface into two relaxed slabs, with the film still strained.", "shortest_distance_across_A": "The shortest distance between an atom of the substrate and one of the film.", "interface_dipole_eV": "How far joining raises the film's levels against the substrate's, from where a common vacuum level puts them."}, "search": ["the learned potential PET-MAD, with D3's dispersion, relaxed 32 placings, and has a work of separation of 4.83 J/m² for this one", "AlGa₃N₄ ends, before relaxing and in one cell of its face, in AlGa₃N₄, AlGa₃N₄ at 1.6 Å", "AlN ends, before relaxing and in one cell of its face, in Al₂N₂, Al₂N₂ at 1.6 Å", "AlGa₃N₄'s indices are on its ordered cell's axes, and its (010) is the (11-20) face of its parent wurtzite"], "other_endings": [], "bonding": "shortest distance across 1.88 Å (Al–N, the film's atom first); contacts within 1.17 times their covalent radii and 0.7 Å of both atoms' shortest: Al–N 7.1 per nm² at 1.88–1.89 Å, N–Al 1.8 per nm² at 1.91 Å, N–Ga 5.3 per nm² at 1.95–1.96 Å", "structure": {"cell_A": [[5.475, 0.0, 0.0], [0.001, 10.274, 0.0], [0.0, 0.0, 50.4]], "symbols": "Ga Ga Ga Al N N N N Ga Ga Ga Al N N N N Ga Ga Ga Al N N N N Ga Ga Ga Al N N N N Ga Ga Ga Al N N N N Ga Ga Ga Al N N N N Ga Ga Ga Al N N N N Ga Ga Ga Al N N N N Ga Ga Ga Al N N N N Ga Ga Ga Al N N N N Ga Ga Ga Al N N N N Ga Ga Ga Al N N N N Al Al N N Al Al N N Al Al N N Al Al N N Al Al N N Al Al N N Al Al N N Al Al N N Al Al N N Al Al N N Al Al N N Al Al N N Al Al N N Al Al N N Al Al N N Al Al N N Al Al N N Al Al N N Al Al N N Al Al N N Al Al N N Al Al N N Al Al N N Al Al N N", "substrate_atoms": 96, "positions_from_the_learned_potential_A": [[2.54, 5.03, 7.58], [1.08, 2.45, 7.6], [2.56, 10.17, 7.58], [1.09, 7.61, 7.61], [2.76, 3.22, 7.44], [0.88, 0.65, 7.33], [2.71, 8.36, 7.39], [0.9, 5.85, 7.37], [5.45, 0.0, 8.9], [3.67, 7.72, 8.91], [5.46, 5.15, 8.9], [3.66, 2.59, 8.93], [0.04, 8.32, 8.96], [3.65, 5.78, 8.94], [5.44, 3.2, 8.95], [3.65, 0.69, 8.94], [2.73, 5.14, 10.55], [0.92, 2.58, 10.56], [2.74, 0.01, 10.56], [0.92, 7.72, 10.56], [2.78, 3.17, 10.54], [0.9, 0.63, 10.52], [2.71, 8.34, 10.53], [0.91, 5.81, 10.52], [5.48, 10.27, 12.11], [3.65, 7.72, 12.11], [0.01, 5.16, 12.11], [3.65, 2.59, 12.11], [0.04, 8.31, 12.11], [3.65, 5.77, 12.11], [5.44, 3.21, 12.11], [3.66, 0.69, 12.11], [2.74, 5.14, 13.69], [0.91, 2.58, 13.69], [2.75, 0.02, 13.69], [0.92, 7.72, 13.69], [2.78, 3.17, 13.69], [0.91, 0.64, 13.69], [2.7, 8.34, 13.69], [0.92, 5.83, 13.69], [5.48, 10.27, 15.28], [3.65, 7.72, 15.28], [0.01, 5.16, 15.28], [3.65, 2.59, 15.28], [0.04, 8.31, 15.28], [3.65, 5.77, 15.28], [5.44, 3.21, 15.28], [3.66, 0.69, 15.28], [2.74, 5.14, 16.86], [0.91, 2.58, 16.86], [2.75, 0.02, 16.86], [0.92, 7.72, 16.86], [2.78, 3.17, 16.86], [0.91, 0.64, 16.86], [2.7, 8.34, 16.86], [0.92, 5.83, 16.86], [5.48, 10.27, 18.44], [3.65, 7.72, 18.44], [0.01, 5.16, 18.44], [3.65, 2.59, 18.44], [0.04, 8.31, 18.44], [3.65, 5.77, 18.44], [5.44, 3.21, 18.44], [3.66, 0.69, 18.44], [2.74, 5.14, 20.01], [0.92, 2.59, 20.01], [2.75, 0.02, 20.01], [0.92, 7.72, 20.01], [2.78, 3.18, 20.01], [0.91, 0.64, 20.01], [2.7, 8.35, 20.01], [0.92, 5.82, 20.01], [5.47, 0.0, 21.59], [3.66, 7.73, 21.59], [0.01, 5.16, 21.59], [3.66, 2.59, 21.58], [0.04, 8.32, 21.58], [3.65, 5.78, 21.59], [5.44, 3.21, 21.59], [3.66, 0.69, 21.59], [2.74, 5.15, 23.17], [0.92, 2.59, 23.16], [2.75, 0.03, 23.17], [0.92, 7.73, 23.15], [2.78, 3.18, 23.15], [0.91, 0.65, 23.16], [2.7, 8.35, 23.16], [0.92, 5.83, 23.16], [0.0, 0.03, 24.75], [3.65, 7.73, 24.74], [0.01, 5.16, 24.74], [3.65, 2.6, 24.73], [0.04, 8.33, 24.72], [3.64, 5.78, 24.76], [5.45, 3.2, 24.76], [3.64, 0.69, 24.76], [5.3, 10.22, 42.91], [3.84, 7.65, 42.91], [5.45, 8.45, 43.07], [3.7, 5.88, 43.07], [2.73, 0.06, 41.64], [0.94, 7.77, 41.65], [2.73, 8.4, 41.61], [0.94, 5.83, 41.61], [5.48, 0.05, 40.04], [3.67, 7.76, 40.04], [0.01, 8.38, 40.06], [3.66, 5.82, 40.06], [2.74, 0.05, 38.53], [0.93, 7.75, 38.53], [2.73, 8.39, 38.53], [0.94, 5.82, 38.53], [0.0, 0.05, 37.0], [3.67, 7.75, 37.0], [5.47, 8.38, 37.0], [3.67, 5.82, 37.0], [2.74, 0.05, 35.46], [0.93, 7.75, 35.47], [2.74, 8.38, 35.47], [0.93, 5.82, 35.47], [0.0, 0.05, 33.93], [3.67, 7.75, 33.93], [5.47, 8.38, 33.93], [3.67, 5.82, 33.93], [2.74, 0.05, 32.4], [0.93, 7.75, 32.4], [2.74, 8.38, 32.4], [0.93, 5.82, 32.4], [0.0, 0.05, 30.87], [3.67, 7.75, 30.87], [5.47, 8.38, 30.87], [3.67, 5.82, 30.87], [2.74, 0.05, 29.34], [0.93, 7.75, 29.34], [2.73, 8.38, 29.34], [0.94, 5.82, 29.34], [0.0, 0.04, 27.82], [3.66, 7.75, 27.82], [5.47, 8.38, 27.8], [3.68, 5.81, 27.81], [2.74, 0.05, 26.29], [0.93, 7.74, 26.28], [2.72, 8.4, 26.31], [0.96, 5.82, 26.31], [5.3, 5.08, 42.91], [3.84, 2.51, 42.91], [5.44, 3.31, 43.07], [3.7, 0.74, 43.07], [2.73, 5.2, 41.64], [0.94, 2.63, 41.65], [2.73, 3.26, 41.61], [0.94, 0.69, 41.61], [5.48, 5.19, 40.04], [3.67, 2.62, 40.04], [0.01, 3.25, 40.06], [3.66, 0.68, 40.06], [2.74, 5.18, 38.53], [0.93, 2.62, 38.53], [2.73, 3.25, 38.53], [0.94, 0.68, 38.53], [0.0, 5.19, 37.0], [3.66, 2.62, 37.0], [5.47, 3.25, 37.0], [3.67, 0.68, 37.0], [2.74, 5.19, 35.46], [0.93, 2.62, 35.47], [2.74, 3.25, 35.47], [0.93, 0.68, 35.47], [0.0, 5.19, 33.93], [3.66, 2.62, 33.93], [5.47, 3.25, 33.93], [3.67, 0.68, 33.93], [2.74, 5.19, 32.4], [0.93, 2.62, 32.4], [2.74, 3.25, 32.4], [0.93, 0.68, 32.4], [0.0, 5.18, 30.87], [3.67, 2.62, 30.87], [5.47, 3.25, 30.87], [3.67, 0.68, 30.87], [2.74, 5.18, 29.34], [0.93, 2.61, 29.34], [2.73, 3.25, 29.34], [0.94, 0.68, 29.34], [0.0, 5.18, 27.82], [3.67, 2.61, 27.81], [5.47, 3.25, 27.81], [3.68, 0.68, 27.81], [2.74, 5.16, 26.3], [0.93, 2.61, 26.29], [2.73, 3.24, 26.27], [0.95, 0.69, 26.31]], "relaxed_positions_A": [[2.54, 5.03, 7.58], [1.08, 2.45, 7.6], [2.56, 10.17, 7.58], [1.09, 7.61, 7.61], [2.76, 3.22, 7.44], [0.88, 0.65, 7.33], [2.71, 8.36, 7.39], [0.9, 5.85, 7.37], [5.45, 0.0, 8.9], [3.67, 7.72, 8.91], [5.46, 5.15, 8.9], [3.66, 2.59, 8.93], [0.04, 8.32, 8.96], [3.65, 5.78, 8.94], [5.44, 3.2, 8.95], [3.65, 0.69, 8.94], [2.73, 5.14, 10.55], [0.92, 2.58, 10.56], [2.74, 0.01, 10.56], [0.92, 7.72, 10.56], [2.78, 3.17, 10.54], [0.9, 0.63, 10.52], [2.71, 8.34, 10.53], [0.91, 5.81, 10.52], [5.48, 10.27, 12.11], [3.65, 7.72, 12.11], [0.01, 5.16, 12.11], [3.65, 2.59, 12.11], [0.04, 8.31, 12.11], [3.65, 5.77, 12.11], [5.44, 3.21, 12.11], [3.66, 0.69, 12.11], [2.74, 5.14, 13.69], [0.91, 2.58, 13.69], [2.75, 0.02, 13.69], [0.92, 7.72, 13.69], [2.78, 3.17, 13.69], [0.91, 0.64, 13.69], [2.7, 8.34, 13.69], [0.92, 5.83, 13.69], [5.48, 10.27, 15.28], [3.65, 7.72, 15.28], [0.01, 5.16, 15.28], [3.65, 2.59, 15.28], [0.04, 8.31, 15.28], [3.65, 5.77, 15.28], [5.44, 3.21, 15.28], [3.66, 0.69, 15.28], [2.74, 5.14, 16.86], [0.91, 2.58, 16.86], [2.75, 0.02, 16.86], [0.92, 7.72, 16.86], [2.78, 3.17, 16.86], [0.91, 0.64, 16.86], [2.7, 8.34, 16.86], [0.92, 5.83, 16.86], [5.48, 10.27, 18.44], [3.65, 7.72, 18.44], [0.01, 5.16, 18.44], [3.65, 2.59, 18.44], [0.04, 8.31, 18.44], [3.65, 5.77, 18.44], [5.44, 3.21, 18.44], [3.66, 0.69, 18.44], [2.74, 5.14, 20.01], [0.92, 2.58, 20.01], [2.75, 0.02, 20.01], [0.92, 7.72, 20.01], [2.77, 3.18, 20.01], [0.92, 0.64, 20.01], [2.71, 8.35, 20.01], [0.92, 5.82, 20.01], [5.47, 0.0, 21.59], [3.66, 7.72, 21.58], [0.01, 5.16, 21.59], [3.66, 2.59, 21.58], [0.04, 8.32, 21.58], [3.65, 5.78, 21.59], [5.44, 3.21, 21.59], [3.66, 0.69, 21.59], [2.74, 5.14, 23.17], [0.91, 2.59, 23.16], [2.75, 0.03, 23.17], [0.92, 7.73, 23.15], [2.78, 3.18, 23.16], [0.91, 0.64, 23.16], [2.71, 8.35, 23.16], [0.92, 5.82, 23.17], [0.0, 0.02, 24.75], [3.65, 7.73, 24.74], [0.01, 5.16, 24.75], [3.65, 2.6, 24.73], [0.04, 8.33, 24.72], [3.64, 5.77, 24.77], [5.46, 3.19, 24.76], [3.64, 0.69, 24.77], [5.3, 10.22, 42.93], [3.84, 7.65, 42.93], [5.44, 8.45, 43.09], [3.7, 5.88, 43.09], [2.73, 0.06, 41.66], [0.94, 7.77, 41.66], [2.73, 8.4, 41.63], [0.94, 5.83, 41.63], [5.47, 0.05, 40.06], [3.67, 7.76, 40.06], [0.0, 8.38, 40.08], [3.66, 5.82, 40.08], [2.74, 0.05, 38.55], [0.93, 7.75, 38.55], [2.73, 8.39, 38.55], [0.93, 5.82, 38.55], [0.0, 0.05, 37.02], [3.66, 7.75, 37.02], [5.47, 8.38, 37.02], [3.67, 5.81, 37.02], [2.74, 0.05, 35.48], [0.93, 7.75, 35.49], [2.73, 8.38, 35.48], [0.93, 5.81, 35.48], [0.0, 0.05, 33.95], [3.66, 7.75, 33.95], [5.47, 8.38, 33.95], [3.67, 5.81, 33.95], [2.74, 0.05, 32.42], [0.93, 7.75, 32.42], [2.73, 8.38, 32.42], [0.93, 5.81, 32.42], [0.0, 0.05, 30.89], [3.66, 7.75, 30.89], [5.47, 8.38, 30.88], [3.67, 5.82, 30.89], [2.74, 0.05, 29.35], [0.92, 7.75, 29.35], [2.73, 8.38, 29.35], [0.94, 5.82, 29.36], [0.0, 0.04, 27.83], [3.66, 7.75, 27.82], [5.47, 8.38, 27.81], [3.68, 5.81, 27.82], [2.74, 0.05, 26.3], [0.93, 7.74, 26.29], [2.72, 8.4, 26.32], [0.96, 5.82, 26.32], [5.3, 5.08, 42.93], [3.84, 2.51, 42.93], [5.44, 3.31, 43.09], [3.69, 0.74, 43.09], [2.73, 5.2, 41.66], [0.94, 2.63, 41.66], [2.73, 3.26, 41.63], [0.94, 0.69, 41.63], [5.47, 5.19, 40.06], [3.67, 2.62, 40.06], [0.0, 3.24, 40.08], [3.66, 0.68, 40.08], [2.74, 5.18, 38.55], [0.93, 2.62, 38.55], [2.73, 3.25, 38.55], [0.93, 0.68, 38.55], [0.0, 5.19, 37.02], [3.66, 2.62, 37.02], [5.47, 3.25, 37.02], [3.67, 0.68, 37.02], [2.74, 5.19, 35.48], [0.93, 2.62, 35.49], [2.73, 3.25, 35.48], [0.93, 0.68, 35.48], [0.0, 5.19, 33.95], [3.66, 2.62, 33.95], [5.47, 3.25, 33.95], [3.67, 0.68, 33.95], [2.74, 5.19, 32.42], [0.93, 2.62, 32.42], [2.73, 3.25, 32.42], [0.93, 0.68, 32.42], [0.0, 5.18, 30.89], [3.66, 2.62, 30.88], [5.47, 3.25, 30.88], [3.67, 0.68, 30.89], [2.74, 5.18, 29.35], [0.92, 2.61, 29.35], [2.73, 3.25, 29.35], [0.94, 0.68, 29.36], [0.0, 5.18, 27.83], [3.66, 2.61, 27.81], [5.47, 3.25, 27.82], [3.68, 0.68, 27.83], [2.74, 5.16, 26.3], [0.93, 2.61, 26.29], [2.73, 3.24, 26.28], [0.95, 0.69, 26.32]], "largest_force_eV_per_A": 0.038}, "run_times": ["structure search with the learned potential PET-MAD and D3 (192 atoms): 561 s on 16 vCPUs (AMD EPYC).", "r²SCAN+rVV10 potentials and edges of a bulk crystal in our DFT code, 2 runs (4 to 8 atoms): 4 to 8 s each on 16 vCPUs (AMD EPYC, Intel Xeon).", "HSE06 band edges of a bulk crystal in our DFT code, 2 runs (4 to 8 atoms): 8 to 14 s each on 16 vCPUs (Intel Xeon).", "r²SCAN+rVV10 relaxation of a slab in our DFT code, 3 runs (96 to 192 atoms): 54 to 190 s each on 16 vCPUs (AMD EPYC).", "r²SCAN+rVV10 single point of a slab in our DFT code, 3 runs (96 to 192 atoms): 25 to 108 s each on 16 vCPUs (AMD EPYC)."]}